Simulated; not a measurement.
{"series": "Diffusion of Ta along interfaces of Mo (bcc)", "what_changes": "the liner or cap", "about": "These values are gathered from the members' own records, and the series may have further members that aren't given here. A pair of members is compared in the methods that have both. The methods disagree on it if two put it in opposite orders, each by more than any stated margin, and it's otherwise too close to tell if one is within that margin. Signs are counted likewise. A percentage is null where the mean size is within the margin. Agreement between methods doesn't show that they're right.", "quantities": [{"quantity": "activation energy in the easiest direction, in eV", "methods_and_checks": ["r²SCAN forms and saddles in the DFT code, from a learned potential's search, with the other methods as single points on those structures, scaled to their own lattices. They're at 0 K, with one defect in a small periodic cell. Each activation energy counts from the lowest state in its own cell, so an interface that binds the mover can have a higher one than the crystal and still carry more. H, B, C, N and O were made to travel only as interstitials. Guests weren't tried inside the liner or cap. This sort missed its lab check, of activation energies along wires' interfaces. Differences between liners or caps were off by 0.39 eV, or 128% of their measured size. Real liners and caps are often amorphous, and ours are crystals."], "members": [{"member": "coincidence interface of Mo(001) with TiN(001)", "r²SCAN": 2.76, "PBEsol": 2.82, "RPBE": 2.58}, {"member": "coincidence interface of Mo(110) with Si-terminated 3C-SiC(111)", "note": "For Ta as an interstitial, or on a site beside an interstitial Mo atom, at the interface: in this narrow cell it can travel through its periodic image, by a closed row of displaced atoms or by leaving a part of itself behind, which is no lone defect's route. Such forms, and the hops whose proposed paths do so, were set aside. ", "r²SCAN": 3.51, "PBEsol": 3.34, "RPBE": 3.14}, {"member": "coincidence interface of Mo(110) with Ta-terminated WC-type TaN(0001)", "r²SCAN": 4.61, "PBEsol": 4.46, "RPBE": 4.17}, {"member": "coincidence interface of Mo(110) with Ti-terminated TiN(111)", "r²SCAN": 4.49, "PBEsol": 4.34, "RPBE": 4.06}, {"member": "coincidence interface of Mo(110) with β-Si3N4(0001)", "r²SCAN": 4.1, "PBEsol": 4.0, "RPBE": 3.69}], "agreement": {"margin": 0.05, "all methods": {"on_each_member's_sign": {"agree": 5, "disagree": 0}, "on_each_pair's_order": {"agree": 10, "disagree": 0}}, "PBEsol against r²SCAN": {"on_each_member's_sign": {"agree": 5, "disagree": 0}, "on_each_pair's_order": {"agree": 10, "disagree": 0}, "mean_difference": -0.102, "mean_absolute_difference_as_percent_of_the_mean_size": 3.2, "mean_absolute_difference_in_changes_between_members_as_percent_of_their_mean_size": 10.9}, "RPBE against r²SCAN": {"on_each_member's_sign": {"agree": 5, "disagree": 0}, "on_each_pair's_order": {"agree": 10, "disagree": 0}, "mean_difference": -0.366, "mean_absolute_difference_as_percent_of_the_mean_size": 9.4, "mean_absolute_difference_in_changes_between_members_as_percent_of_their_mean_size": 12.4}}}, {"quantity": "segregation energy of the lowest state, in eV (negative where it's bound)", "methods_and_checks": ["r²SCAN forms and saddles in the DFT code, from a learned potential's search, with the other methods as single points on those structures, scaled to their own lattices. They're at 0 K, with one defect in a small periodic cell. Each activation energy counts from the lowest state in its own cell, so an interface that binds the mover can have a higher one than the crystal and still carry more. H, B, C, N and O were made to travel only as interstitials. Guests weren't tried inside the liner or cap. This sort missed its lab check, of activation energies along wires' interfaces. Differences between liners or caps were off by 0.39 eV, or 128% of their measured size. Real liners and caps are often amorphous, and ours are crystals."], "members": [{"member": "coincidence interface of Mo(001) with TiN(001)", "r²SCAN": -0.36, "PBEsol": -0.4, "RPBE": -0.36}, {"member": "coincidence interface of Mo(110) with Si-terminated 3C-SiC(111)", "note": "For Ta as an interstitial, or on a site beside an interstitial Mo atom, at the interface: in this narrow cell it can travel through its periodic image, by a closed row of displaced atoms or by leaving a part of itself behind, which is no lone defect's route. Such forms, and the hops whose proposed paths do so, were set aside. ", "r²SCAN": -0.1, "PBEsol": -0.07, "RPBE": -0.08}, {"member": "coincidence interface of Mo(110) with Ta-terminated WC-type TaN(0001)", "r²SCAN": 0.04, "PBEsol": 0.04, "RPBE": 0.04}, {"member": "coincidence interface of Mo(110) with Ti-terminated TiN(111)", "r²SCAN": 0.08, "PBEsol": 0.07, "RPBE": 0.09}, {"member": "coincidence interface of Mo(110) with β-Si3N4(0001)", "r²SCAN": -0.42, "PBEsol": -0.33, "RPBE": -0.36}], "agreement": {"margin": 0.05, "all methods": {"on_each_member's_sign": {"agree": 4, "disagree": 0, "too_close_to_tell": 1}, "on_each_pair's_order": {"agree": 8, "disagree": 1, "too_close_to_tell": 1}}, "PBEsol against r²SCAN": {"on_each_member's_sign": {"agree": 4, "disagree": 0, "too_close_to_tell": 1}, "on_each_pair's_order": {"agree": 8, "disagree": 1, "too_close_to_tell": 1}, "mean_difference": 0.014, "mean_absolute_difference_as_percent_of_the_mean_size": 17.0, "mean_absolute_difference_in_changes_between_members_as_percent_of_their_mean_size": 21.4}, "RPBE against r²SCAN": {"on_each_member's_sign": {"agree": 4, "disagree": 0, "too_close_to_tell": 1}, "on_each_pair's_order": {"agree": 8, "disagree": 0, "too_close_to_tell": 2}, "mean_difference": 0.018, "mean_absolute_difference_as_percent_of_the_mean_size": 9.0, "mean_absolute_difference_in_changes_between_members_as_percent_of_their_mean_size": 10.0}}}, {"quantity": "activation energy in the easiest direction less the perfect crystal's, in eV", "methods_and_checks": ["r²SCAN forms and saddles in the DFT code, from a learned potential's search, with the other methods as single points on those structures, scaled to their own lattices. They're at 0 K, with one defect in a small periodic cell. Each activation energy counts from the lowest state in its own cell, so an interface that binds the mover can have a higher one than the crystal and still carry more. H, B, C, N and O were made to travel only as interstitials. Guests weren't tried inside the liner or cap. This sort missed its lab check, of activation energies along wires' interfaces. Differences between liners or caps were off by 0.39 eV, or 128% of their measured size. Real liners and caps are often amorphous, and ours are crystals."], "members": [{"member": "coincidence interface of Mo(001) with TiN(001)", "r²SCAN": -1.73, "PBEsol": -1.48, "RPBE": -1.45}, {"member": "coincidence interface of Mo(110) with Si-terminated 3C-SiC(111)", "note": "For Ta as an interstitial, or on a site beside an interstitial Mo atom, at the interface: in this narrow cell it can travel through its periodic image, by a closed row of displaced atoms or by leaving a part of itself behind, which is no lone defect's route. Such forms, and the hops whose proposed paths do so, were set aside. ", "r²SCAN": -0.98, "PBEsol": -0.96, "RPBE": -0.88}, {"member": "coincidence interface of Mo(110) with Ta-terminated WC-type TaN(0001)", "r²SCAN": 0.12, "PBEsol": 0.16, "RPBE": 0.14}, {"member": "coincidence interface of Mo(110) with Ti-terminated TiN(111)", "r²SCAN": 0.01, "PBEsol": 0.05, "RPBE": 0.03}, {"member": "coincidence interface of Mo(110) with β-Si3N4(0001)", "r²SCAN": -0.39, "PBEsol": -0.3, "RPBE": -0.33}], "agreement": {"margin": 0.05, "all methods": {"on_each_member's_sign": {"agree": 4, "disagree": 0, "too_close_to_tell": 1}, "on_each_pair's_order": {"agree": 10, "disagree": 0}}, "PBEsol against r²SCAN": {"on_each_member's_sign": {"agree": 4, "disagree": 0, "too_close_to_tell": 1}, "on_each_pair's_order": {"agree": 10, "disagree": 0}, "mean_difference": 0.088, "mean_absolute_difference_as_percent_of_the_mean_size": 13.6, "mean_absolute_difference_in_changes_between_members_as_percent_of_their_mean_size": 10.9}, "RPBE against r²SCAN": {"on_each_member's_sign": {"agree": 4, "disagree": 0, "too_close_to_tell": 1}, "on_each_pair's_order": {"agree": 10, "disagree": 0}, "mean_difference": 0.096, "mean_absolute_difference_as_percent_of_the_mean_size": 14.9, "mean_absolute_difference_in_changes_between_members_as_percent_of_their_mean_size": 12.8}}}, {"quantity": "activation energy of that mover's dilute flux in the easiest direction less the perfect crystal's, in eV (with the segregation energy counted)", "methods_and_checks": ["r²SCAN forms and saddles in the DFT code, from a learned potential's search, with the other methods as single points on those structures, scaled to their own lattices. They're at 0 K, with one defect in a small periodic cell. Each activation energy counts from the lowest state in its own cell, so an interface that binds the mover can have a higher one than the crystal and still carry more. H, B, C, N and O were made to travel only as interstitials. Guests weren't tried inside the liner or cap. This sort missed its lab check, of activation energies along wires' interfaces. Differences between liners or caps were off by 0.39 eV, or 128% of their measured size. Real liners and caps are often amorphous, and ours are crystals."], "members": [{"member": "coincidence interface of Mo(001) with TiN(001)", "r²SCAN": -2.08, "PBEsol": -1.88, "RPBE": -1.8}, {"member": "coincidence interface of Mo(110) with Si-terminated 3C-SiC(111)", "note": "For Ta as an interstitial, or on a site beside an interstitial Mo atom, at the interface: in this narrow cell it can travel through its periodic image, by a closed row of displaced atoms or by leaving a part of itself behind, which is no lone defect's route. Such forms, and the hops whose proposed paths do so, were set aside. ", "r²SCAN": -1.08, "PBEsol": -1.03, "RPBE": -0.96}, {"member": "coincidence interface of Mo(110) with Ta-terminated WC-type TaN(0001)", "r²SCAN": 0.16, "PBEsol": 0.2, "RPBE": 0.18}, {"member": "coincidence interface of Mo(110) with Ti-terminated TiN(111)", "r²SCAN": 0.09, "PBEsol": 0.12, "RPBE": 0.12}, {"member": "coincidence interface of Mo(110) with β-Si3N4(0001)", "r²SCAN": -0.81, "PBEsol": -0.64, "RPBE": -0.69}], "agreement": {"margin": 0.05, "all methods": {"on_each_member's_sign": {"agree": 5, "disagree": 0}, "on_each_pair's_order": {"agree": 10, "disagree": 0}}, "PBEsol against r²SCAN": {"on_each_member's_sign": {"agree": 5, "disagree": 0}, "on_each_pair's_order": {"agree": 10, "disagree": 0}, "mean_difference": 0.098, "mean_absolute_difference_as_percent_of_the_mean_size": 11.6, "mean_absolute_difference_in_changes_between_members_as_percent_of_their_mean_size": 8.3}, "RPBE against r²SCAN": {"on_each_member's_sign": {"agree": 5, "disagree": 0}, "on_each_pair's_order": {"agree": 10, "disagree": 0}, "mean_difference": 0.114, "mean_absolute_difference_as_percent_of_the_mean_size": 13.5, "mean_absolute_difference_in_changes_between_members_as_percent_of_their_mean_size": 10.8}}}]}